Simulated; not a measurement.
{"reaction": "SiH3N(CH3)2 + SiHCl3 → CH3N(CH3)SiH2SiCl3 + H2", "what": "Silylation in the gas: the SiCl3 of SiHCl3 takes the place of H on Si, and that leaves with its H.", "about": "One reaction of two uncharged molecules in the gas. The first is a precursor for atomic layer or chemical vapour deposition, a fragment of one or the product of its earlier exchanges, and the other a co-reactant, etchant, by-product or radical that it may meet. Such reactions run where doses overlap, and are only analogues of those on a surface. The reaction was listed by rule, so the same pair may react faster in another way, and its molecules may never have been made. Each is taken as a monomer, though some, such as BH3 and many of Al's, dimerise. Formulas show which atoms are joined, and no multiple bonds.", "method": {"program": "PySCF 2.15.1, in Gaussian basis sets with density fitting. Elements beyond Kr have scalar-relativistic core potentials, and lighter ones no relativity.", "search": "The learned potential OrbMol-v2 searched each molecule's shapes, conformers and spins. It sought the path from random guesses with the bonds half made, and by drawing the free molecules together, and followed each saddle down on both sides. Isomers of one complex are taken to interconvert freely.", "structures": "The lowest few forms of each molecule and the lowest path's saddles were relaxed in ωB97X-D3(BJ), in def2-TZVP with def2-SVP on C and H. So were that path's intermediates, and the reactants' complex and the deepest one where the potential binds them by over 34 kJ/mol, in one whole spin. That functional also gave the harmonic vibrations (by finite differences), the dipoles, the Mayer bond orders and the Hirshfeld charges, whose free atoms are spherical, spin-restricted Hartree–Fock ones.", "energies": "Single points on those structures in def2-TZVPD, with no counterpoise correction. ωB97M-V is the main method, and each molecule has the spin that is lowest in it. Open shells are unrestricted, and so is a singlet saddle, pair's complex or molecule with a partly filled d shell, where ωB97X-D3(BJ) finds that lower. Those states were tested for stability only in that functional, from which the others start. The d⁰ molecules of Cr, Ru and Os were tested too, unless a doubt says otherwise, but are taken as open shells only where all four functionals prefer that by 8 kJ/mol or more, since exact exchange favours it. Other singlet molecules are restricted and untested. r²SCAN has no exact exchange, and usually puts barriers too low. Spin–orbit coupling is left out, but for the levels of free O, OH and halogen atoms, which are from separate first-order PBE0 runs in our DFT code.", "CCSD(T)": "On restricted Hartree–Fock orbitals with a frozen core, in def2-TZVPP, plus MP2's change on going to def2-QZVPP. It isn't extrapolated to a complete basis. Transition metals' outer s and p shells, and the d shells of Ga to Br and In to I, are correlated in these valence bases with no counterpoise correction, which overbinds their saddles and complexes (by up to 26 kJ/mol, or 39%, in a few tests in MP2).", "thermal_terms": "Ideal gases at 1 bar, of rigid rotors with unscaled harmonic vibrations, each in one conformer. The entropy of modes under about 100 cm⁻¹ is damped by Grimme's formula. All the methods share these terms.", "rates": "Transition-state theory from the free reactants over each saddle, with Eckart's tunnelling. That is in series with their meeting, as hard spheres 5 Å across, and with the products' parting, by detailed balance with such a meeting (or for a single product, with its falling apart at kT/h). They're forward rates, in the limit of high pressure, with any complex in a steady state. An error of 10 kJ/mol changes one eightfold at 300 °C. The shared entropies' error can be tenfold too, and isn't in the spread."}, "known_errors": ["Against measurements on small molecules, ωB97M-V missed three of our five marks. Its reaction enthalpies are off by 7 kJ/mol on average (8%) in 27 cases with no transition metal, which passed, and by 20 (24%) in 14 with one, which missed. Its 16 rates of abstraction are off threefold on average, which passed. Its 12 other rates are off twentyfold, and their changes between like cases by 106%, which missed. The worst are its only two of transition metals: Ti(NMe2)4 with NH3 is ten million times too slow, for no known reason, and Fe(CO)4 with H2, which changes spin, 20,000 times too fast. Its 20 activation energies are off by 7 kJ/mol (42%), which missed. In that order CCSD(T), which lacks that Ti case, is off by 6%, 16%, elevenfold, eightfold and 21%. Four more cases have no calculated rate. Nearly all the rates are of silanes and germanes, and none is of Mo, W, Ru, Rh or Ir, nor of an exchange between centres, a silylation, an addition to an oxo or a transfer of O.", "In 47 random cases with a rate, most of them small, a separate search from other random starts gave one over ten times higher in 1 (2%), by 300,000 times, and over ten times lower in 2.", "DFT refines only the potential's lowest saddle for a stage, unless that fails. "], "molecules": {"SiH3N(CH3)2": {"spin": "singlet", "reacting_bonds": ["Si–H 1.49 Å, order 0.95"], "charges_e": ["Si +0.34"], "dipole_D": 1.06, "symmetry_number": 1}, "SiHCl3": {"spin": "singlet", "reacting_bonds": ["H–Si 1.47 Å, order 0.94"], "dipole_D": 0.83, "symmetry_number": 3}, "CH3N(CH3)SiH2SiCl3": {"spin": "singlet", "reacting_bonds": ["Si–Si 2.33 Å, order 0.90"], "charges_e": ["Si +0.28"], "dipole_D": 2.52, "symmetry_number": 1}, "H2": {"spin": "singlet", "reacting_bonds": ["H–H 0.76 Å, order 1.00"], "dipole_D": 0.0, "symmetry_number": 2}}, "reaction_enthalpy_at_298_K_kJ_mol": {"ωB97M-V": 7.4, "PW6B95-D3(BJ)": -1.6, "PBE0-D3(BJ)": -6.9, "r²SCAN-D4": -3.5, "CCSD(T)": 5.8, "range": "14.3 kJ/mol, of values near zero", "signs": "differ"}, "of_which_zero_point_kJ_mol": -13.9, "reaction_entropy_at_298_K_J_mol_K": -45.9, "ωB97M-V_reaction_free_energy_at_1_bar_kJ_mol": {"100 °C": 25.4, "200 °C": 30.9, "300 °C": 36.2, "400 °C": 41.4}, "paths": [{"whole_spin": "singlet", "tries": 160, "path": "The lowest that one search found. A lower one may exist.", "another_search": "Those tries were in two searches, and the other's path is 0.6 powers of ten slower at 300 °C in ωB97M-V.", "stages": [{"imaginary_mode_cm-1": "1092i", "enthalpy_over_the_free_reactants_at_298_K_kJ_mol": {"ωB97M-V": 216.2, "PW6B95-D3(BJ)": 198.9, "PBE0-D3(BJ)": 183.1, "r²SCAN-D4": 183.7, "CCSD(T)": 225.8, "range": "42.7 kJ/mol, 21% of their mean size", "signs": "agree"}, "of_which_zero_point_kJ_mol": -0.4, "entropy_at_298_K_J_mol_K": -177.0, "parting": ["Si–H 1.70 Å, order 0.47", "H–Si 1.85 Å, order 0.33"], "forming": ["Si–Si 2.54 Å, order 0.61", "H–H 1.00 Å, order 0.40"], "other_bonds_between_the_two": ["Si–H 1.77 Å, order 0.18"], "charge_on_the_first_reactants_atoms_e": 0.1, "structure_Å": "C 0.00 0.00 0.00; H -0.30 -0.46 -0.95; H -0.12 1.09 -0.09; H 1.07 -0.21 0.16; N -0.81 -0.53 1.09; C -0.46 0.03 2.38; H -1.10 -0.41 3.17; H 0.59 -0.18 2.64; H -0.61 1.13 2.40; Si -2.02 -1.70 0.87; H -2.41 -1.92 2.28; H -3.68 -1.82 0.54; H -1.85 -1.96 -0.58; Cl -2.70 -5.19 -0.91; Si -2.28 -4.23 0.85; H -3.40 -2.78 0.61; Cl -3.33 -5.15 2.35; Cl -0.29 -4.59 1.24"}]}], "rates": {"°C": [100, 200, 300, 400], "log10_rate_constant_cm3_per_molecule_and_s": {"ωB97M-V": [-45.7, -39.3, -35.2, -32.2], "PW6B95-D3(BJ)": [-43.2, -37.4, -33.6, -30.9], "PBE0-D3(BJ)": [-41.0, -35.7, -32.1, -29.6], "r²SCAN-D4": [-41.1, -35.7, -32.2, -29.7], "CCSD(T)": [-47.0, -40.4, -36.0, -33.0], "range": [6.0, 4.7, 3.9, 3.4]}, "ωB97M-V_log10_chance_per_collision": [-36.2, -29.9, -25.8, -22.8], "ωB97M-V_limited_at_300_°C_by": "a saddle", "ωB97M-V_tunnelling_factor_at_the_highest_saddle": [2.4, 1.7, 1.4, 1.3]}, "run_times": ["search over shapes, conformers and spins, with the learned potential OrbMol-v2, 4 runs (2 to 16 atoms): 12 to 38 s each on 4 vCPUs (AMD EPYC, Intel Xeon).", "ωB97X-D3(BJ) relaxations and vibrations, and single points in four functionals, in PySCF, 2 runs (2 to 13 atoms): 8 to 245 s each on 4 vCPUs (AMD EPYC).", "ωB97X-D3(BJ) relaxations and vibrations, and single points in four functionals, in PySCF, 2 runs (5 to 16 atoms): 83 to 1,004 s each on 8 vCPUs (AMD EPYC, Intel Xeon).", "search for a reaction's path, with the learned potential OrbMol-v2, 2 runs (18 atoms): 671 to 711 s each on 16 vCPUs (AMD EPYC).", "ωB97X-D3(BJ) saddle search and vibrations, and single points in four functionals, in PySCF, 2 runs (18 atoms): 1,504 to 1,880 s each on 8 vCPUs (Intel Xeon).", "CCSD(T) in a triple-zeta basis, and MP2 in that and a quadruple-zeta one, in PySCF, 3 runs (16 to 18 atoms): 1,697 to 2,862 s each on 32 vCPUs (AMD EPYC, Intel Xeon).", "CCSD(T) in a triple-zeta basis, and MP2 in that and a quadruple-zeta one, in PySCF (13 atoms): 349 s on 8 vCPUs (AMD EPYC).", "CCSD(T) in a triple-zeta basis, and MP2 in that and a quadruple-zeta one, in PySCF, 2 runs (2 to 5 atoms): 4 to 143 s each on 4 vCPUs (AMD EPYC)."]}